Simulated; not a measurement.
{"material": "P6₃/mmc Ti(0001) on C2/m Ga₄GeO₈(20-1)", "family": "metals on semiconductors and insulators", "design": {"substrate": "Ga4GeO8", "film": "Ti", "fit": 1}, "method": "One abrupt interface between two stoichiometric slabs in vacuum, at 0 K, with the film strained to the substrate. Indices are on the axes of each space group's standard setting. Each crystal was relaxed beforehand in r²SCAN+rVV10 in VASP. The learned potential PET-MAD ranked its faces and endings, and with D3 chose the arrangement, and but for magnetic metals and some other magnets set the film's thinning and inner displacements and each slab's far face, which DFT holds as they are. r²SCAN+rVV10 in our DFT code (PAW, 480 eV, dipole correction) relaxed up to 6 Å on each side of the interface, and the same atoms of each slab alone, for up to three pairs of endings. The values are those of the pair with the highest work of separation less the cost of its two cuts, which is the potential's less what the bare slabs gain in DFT. Band edges are those of the unstrained bulk crystals in HSE06, plus any spin–orbit shift from r²SCAN in VASP, lined up by the atoms' potentials in each slab's middle, and followed to the interface along any field there.", "check_against_measurements": {"summary": "The barriers were compared with published measurements on 249 pairs, whatever face was measured and with a pair's two barriers related by its measured gap, and were 0.45 eV off for electrons and 0.53 for holes (root mean square), with the largest misses on wide gaps. Their differences between two substrates under one metal beat predicting none, though for electrons only narrowly without the gaps of over 5 eV, but those between two metals on one substrate didn't: they were 0.44 eV off against 0.38, though 70% of those measured at 0.2 eV or more had the right sign. The works were compared with those of 62 pairs, mostly from liquid drops on ceramics or glass and then raised by 28% (the median by which the solid metals' calculated surface energies exceed their liquids' measured surface tensions), and were 0.76 J/m² too high on average, most of all on nitrides, SiC and diamond, and their differences were worse than predicting none (1.04 against 0.54 J/m²). The dipole is unchecked. Where two metals' barriers were calculated to differ by 0.65 eV or more, the measured difference was typically a third of that, so a ranking of metals is the calculation's, and may not hold in real contacts. The 25 electron barriers that were calculated at 0.6 eV or less, with 1.5 eV or more for holes, were 0.5 eV too low on average. About a fifth of the library was added after this comparison: most of its magnets, ordered alloys and semimetals, every crystal of over 24 atoms, and those with Pr, Nd or a noble gas. Eleven electron barriers with those metals, seven of them Cr's, were then 0.77 eV off, or 0.43 without Cr on BN, which was 2.2 eV too low. Three more were stopped unfinished.", "properties": {"electron barrier": {"bar": "missed, with an error in a change of substrate of 0.63 eV, against a bar of 0.40 and 1.31 for predicting no change", "least_change_taken_as_resolved": "0.65 eV"}, "hole barrier": {"bar": "missed, with an error in a change of substrate of 0.80 eV, against a bar of 0.40 and 1.71 for predicting no change", "least_change_taken_as_resolved": "0.8 eV"}}, "failed": {"a barrier's change between two metals on one substrate": "an error of 0.44 eV, against a bar of 0.40 and 0.38 for predicting no change", "work of separation": "an error in a change of 1.04 J/m², against a bar of 0.45 and 0.54 for predicting no change"}}, "known_limit": "Against measurements of liquid metals on crystals with a gap, this method's works of separation did worse than predicting no change. They are those of ideal, clean faces, and can be many times the measured ones, above all on diamond, SiC and nitrides. Our DFT code often warns that a k-mesh, which is shifted off Γ, lacks the crystal's symmetry. For 107 bulk crystals with that warning, the HSE06 gaps were within 0.1 eV of VASP's. Its effect on the slabs is untested.", "warnings": ["Nothing tests how far the two crystals would react in time, or whether this interface could be grown. Other faces, endings or oxygen contents can give very different values."], "caution": "Some of these results are doubtful; see the notes after them.", "substrate": {"formula": "Ga4GeO8", "space_group": "C2/m", "lattice_lengths_A": [12.183, 3.007, 9.402], "face": "(20-1)", "cells_in_the_ending": 1, "outer_planes_before_relaxing": "O, Ga at 1.0 Å, GaO₂ at 2.2 Å, O at 2.6 Å", "on_the_relaxed_bare_face": "each element's outermost atom lies at a depth of 0.0 Å for O, 0.9 Å for Ga and 3.1 Å for Ge", "hse06_gap_eV": 4.25, "r2scan_rvv10_gap_without_spin_orbit_coupling_eV": 3.02, "spin_orbit_coupling_included": true, "bare_ionisation_energy_eV": 10.05, "bare_electron_affinity_eV": 5.8}, "film": {"formula": "Ti", "space_group": "P6_3/mmc", "lattice_lengths_A": [2.93, 2.93, 4.638], "face": "(0001)", "cells_in_the_ending": 1, "outer_planes_before_relaxing": "Ti, Ti at 2.3 Å", "note": "The lattice lengths are the unstrained crystal's, and the bare levels the strained film's.", "bare_work_function_eV": 4.59}, "fit": "3 cells of Ti(0001) on 1 of Ga₄GeO₈(20-1), with [11-20] along [010], in 23.2 Å² and 54 atoms; the film is strained by +2.6% and +1.4% in the plane and −1.2% along its normal", "values": {"electron_barrier_eV": 0.41, "hole_barrier_eV": 3.83, "work_of_separation_J_per_m2": 3.96, "shortest_distance_across_A": 2.0, "interface_dipole_eV": -1.63}, "standard_errors": {"electron_barrier_eV": 0.2, "hole_barrier_eV": 0.2, "interface_dipole_eV": 0.2}, "definitions": {"electron_barrier_eV": "The substrate's conduction edge less the Fermi level.", "hole_barrier_eV": "The Fermi level less the substrate's valence edge.", "work_of_separation_J_per_m2": "The energy to part the interface into two relaxed slabs, with the film still strained.", "shortest_distance_across_A": "The shortest distance between an atom of the substrate and one of the film.", "interface_dipole_eV": "How far joining raises the film's levels against the substrate's, from where a common vacuum level puts them.", "standard_errors": "Rough allowances for tied endings, a field in a slab, charge in r²SCAN's bands or a semimetal's gap on the k-mesh. They aren't statistical, and leave out the method's own error."}, "search": ["the learned potential PET-MAD, with D3's dispersion, relaxed 32 placings, and has a work of separation of 4.06 J/m² for this one", "Ga₄GeO₈ ends, before relaxing and in one cell of its face, in O, Ga at 1.0 Å, GaO₂ at 2.2 Å, O at 2.6 Å", "Ti ends, before relaxing and in one cell of its face, in Ti, Ti at 2.3 Å"], "other_endings": [], "bonding": "shortest distance across 2.00 Å (Ti–O, the film's atom first); contacts within 1.17 times their covalent radii and 0.7 Å of both atoms' shortest: Ti–O 12.9 per nm² at 2.00–2.07 Å, Ti–Ga 12.9 per nm² at 2.58–2.74 Å", "structure": {"cell_A": [[3.007, 0.0, 0.0], [-1.504, 7.718, 0.0], [0.0, 0.0, 43.2]], "symbols": "O Ga O O Ga O Ge O Ga O O Ga O O Ga O O Ga O Ge O Ga O O Ga O O Ga O O Ga O Ge O Ga O O Ga O Ti Ti Ti Ti Ti Ti Ti Ti Ti Ti Ti Ti Ti Ti Ti", "substrate_atoms": 39, "positions_from_the_learned_potential_A": [[-0.0, 1.1, 7.32], [1.5, 0.91, 8.2], [-0.0, 7.09, 9.35], [1.5, 2.36, 9.55], [-0.0, 3.65, 9.77], [1.5, 4.85, 9.67], [1.5, 6.59, 10.41], [-0.0, 0.54, 11.23], [1.5, 1.66, 11.5], [0.0, 3.11, 11.64], [-0.0, 6.04, 11.57], [0.0, 4.63, 12.75], [1.5, 1.54, 13.44], [1.5, 4.57, 13.77], [0.0, 1.45, 14.46], [1.5, 7.62, 15.47], [-0.0, 2.94, 15.6], [1.5, 4.31, 15.7], [-0.0, 5.46, 16.01], [0.0, 7.18, 16.64], [1.5, 1.19, 17.26], [-0.0, 2.34, 17.58], [1.5, 3.71, 17.67], [1.5, 6.74, 17.8], [1.5, 5.2, 18.81], [0.0, 2.07, 19.51], [0.0, 5.11, 19.84], [1.5, 2.04, 20.52], [1.5, 0.59, 21.68], [1.5, 3.5, 21.68], [-0.0, 4.93, 21.74], [1.5, 6.09, 22.07], [-0.0, 0.06, 22.8], [-0.0, 1.75, 23.59], [1.5, 2.96, 23.62], [0.0, 4.3, 23.65], [-0.0, 7.29, 23.95], [0.0, 5.67, 24.92], [1.5, 3.01, 25.71], [-0.0, 7.23, 35.88], [1.5, 6.4, 33.74], [0.01, 7.22, 31.41], [1.5, 6.4, 29.16], [-0.0, 7.23, 27.0], [1.5, 4.66, 35.88], [-0.0, 3.82, 33.74], [1.51, 4.64, 31.41], [-0.0, 3.79, 29.1], [1.51, 4.66, 26.93], [-0.0, 2.09, 35.88], [1.5, 1.25, 33.74], [0.01, 2.07, 31.41], [1.5, 1.3, 29.04], [-0.0, 2.22, 26.71]], "relaxed_positions_A": [[-0.0, 1.1, 7.32], [1.5, 0.91, 8.2], [-0.0, 7.09, 9.35], [1.5, 2.36, 9.55], [-0.0, 3.65, 9.77], [1.5, 4.85, 9.67], [1.5, 6.59, 10.41], [-0.0, 0.54, 11.23], [1.5, 1.66, 11.5], [0.0, 3.11, 11.64], [-0.0, 6.04, 11.57], [0.0, 4.63, 12.75], [1.5, 1.54, 13.44], [1.5, 4.57, 13.77], [0.0, 1.45, 14.46], [1.5, 7.62, 15.47], [0.0, 2.94, 15.6], [1.5, 4.31, 15.7], [0.0, 5.46, 16.01], [0.0, 7.18, 16.64], [1.5, 1.19, 17.26], [0.0, 2.34, 17.58], [1.5, 3.71, 17.67], [1.5, 6.74, 17.8], [1.5, 5.2, 18.81], [0.0, 2.07, 19.51], [0.0, 5.11, 19.84], [1.5, 2.04, 20.53], [1.5, 0.58, 21.65], [1.5, 3.51, 21.68], [0.0, 4.93, 21.77], [1.5, 6.09, 22.03], [-0.0, 0.06, 22.78], [0.0, 1.75, 23.58], [1.5, 2.96, 23.67], [0.0, 4.3, 23.66], [-0.0, 7.28, 23.89], [0.0, 5.69, 24.93], [1.5, 3.01, 25.71], [-0.01, 7.22, 35.89], [1.49, 6.39, 33.75], [-0.0, 7.21, 31.42], [1.5, 6.36, 29.21], [-0.0, 7.15, 27.05], [1.49, 4.65, 35.89], [-0.01, 3.82, 33.75], [1.5, 4.64, 31.42], [-0.01, 3.76, 29.14], [1.5, 4.65, 26.97], [-0.01, 2.08, 35.89], [1.49, 1.25, 33.75], [-0.0, 2.07, 31.42], [1.5, 1.27, 29.05], [0.0, 2.18, 26.73]], "largest_force_eV_per_A": 0.076}, "notes_on_the_results": {"warnings": ["The Fermi level has reached r²SCAN's own conduction band, whose carriers hold it back, so the barriers are less sure. The edges are read just behind the relaxed atoms.", "The joined cell has rearranged, moving an atom of O in Ga₄GeO₈ by 2.6 Å, and another search could end elsewhere.", "The crystals have begun to react or mix, and the values include that. These atoms have lost at least half of their shortest bonds to their own crystal, and are bonded to the other: 1 Ga of Ga₄GeO₈ (from O to Ti) and 1 O of Ga₄GeO₈ (from Ga to Ti)."]}, "run_times": ["structure search with the learned potential PET-MAD and D3 (54 atoms): 164 s on 16 vCPUs (AMD EPYC).", "r²SCAN+rVV10 potentials and edges of a bulk crystal in our DFT code (13 atoms): 10 s on 16 vCPUs (Intel Xeon).", "HSE06 band edges of a bulk crystal in our DFT code (13 atoms): 13 s on 16 vCPUs (Intel Xeon).", "r²SCAN+rVV10 relaxation of a slab in our DFT code, 3 runs (15 to 54 atoms): 10 to 77 s each on 16 vCPUs (AMD EPYC).", "r²SCAN+rVV10 single point of a slab in our DFT code, 3 runs (15 to 54 atoms): 17 to 101 s each on 16 vCPUs (AMD EPYC, Intel Xeon)."]}